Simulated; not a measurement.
{"series": "Pairs of C on a site of O with a defect on a site of Zr in monoclinic ZrO2, at the charge -3", "what_changes": "the partner", "about": "These values are gathered from the members' own records, and the series may have further members that aren't given here. A pair of members is compared in the methods that have both. The methods disagree on it if two put it in opposite orders, each by more than any stated margin, and it's otherwise too close to tell if one is within that margin. Signs are counted likewise. A percentage is null where the mean size is within the margin. Agreement between methods doesn't show that they're right.", "quantities": [{"quantity": "the relaxation volume with the Fermi level tied to the valence band's edge, in Å³", "methods_and_checks": ["Plane-wave PAW DFT, from supercells' stresses, with each method on its own lattice. Against measurements, and as a share of their mean size, HSE06 missed the volumes of 12 dopants in Si, Ge, GaAs and diamond by 20% on average, the pressure shifts of 16 levels in Si, Ge, GaAs and InP by 19%, and the traceless dipoles of 6 defects in Si and diamond by 26%, with every clear sign right. Most of those levels' shifts are largely the band's own. No other host was checked, and so no oxide or nitride."], "members": [{"member": "Ga on a site of Zr", "HSE06": 8.2, "DD-r²SCAN": 13.2, "r²SCAN": 12.8}, {"member": "Sc on a site of Zr", "note": "In the search this pair lay above its separated parts at every Fermi level, so it isn't bound, and would last only while they can't move.", "HSE06": 8.3, "DD-r²SCAN": 13.0, "r²SCAN": 12.5}], "agreement": {"margin": 0.7, "all methods": {"on_each_member's_sign": {"agree": 2, "disagree": 0}, "on_each_pair's_order": {"agree": 0, "disagree": 0, "too_close_to_tell": 1}}, "DD-r²SCAN against HSE06": {"on_each_member's_sign": {"agree": 2, "disagree": 0}, "on_each_pair's_order": {"agree": 0, "disagree": 0, "too_close_to_tell": 1}, "mean_difference": 4.85, "mean_absolute_difference_as_percent_of_the_mean_size": 58.8, "mean_absolute_difference_in_changes_between_members_as_percent_of_their_mean_size": null}, "r²SCAN against HSE06": {"on_each_member's_sign": {"agree": 2, "disagree": 0}, "on_each_pair's_order": {"agree": 0, "disagree": 0, "too_close_to_tell": 1}, "mean_difference": 4.4, "mean_absolute_difference_as_percent_of_the_mean_size": 53.3, "mean_absolute_difference_in_changes_between_members_as_percent_of_their_mean_size": null}}}]}